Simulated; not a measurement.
{"material": "P-3m1 Ni₂In₃(01-11) on Pm-3m SrTiO₃(110)", "family": "metals on semiconductors and insulators", "design": {"substrate": "SrTiO3", "film": "Ni2In3", "fit": 1}, "method": "One abrupt interface between two stoichiometric slabs in vacuum, at 0 K, with the film strained to the substrate. Indices are on the axes of each space group's standard setting. Each crystal was relaxed beforehand in r²SCAN+rVV10 in VASP. The learned potential PET-MAD ranked its faces and endings, and with D3 chose the arrangement, and but for magnetic metals and some other magnets set the film's thinning and inner displacements and each slab's far face, which DFT holds as they are. r²SCAN+rVV10 in our DFT code (PAW, 480 eV, dipole correction) relaxed up to 6 Å on each side of the interface, and the same atoms of each slab alone, for up to three pairs of endings. The values are those of the pair with the highest work of separation less the cost of its two cuts, which is the potential's less what the bare slabs gain in DFT. Band edges are those of the unstrained bulk crystals in HSE06, plus any spin–orbit shift from r²SCAN in VASP, lined up by the atoms' potentials in each slab's middle, and followed to the interface along any field there.", "check_against_measurements": {"summary": "The barriers were compared with published measurements on 249 pairs, whatever face was measured and with a pair's two barriers related by its measured gap, and were 0.45 eV off for electrons and 0.53 for holes (root mean square), with the largest misses on wide gaps. Their differences between two substrates under one metal beat predicting none, though for electrons only narrowly without the gaps of over 5 eV, but those between two metals on one substrate didn't: they were 0.44 eV off against 0.38, though 70% of those measured at 0.2 eV or more had the right sign. The works were compared with those of 62 pairs, mostly from liquid drops on ceramics or glass and then raised by 28% (the median by which the solid metals' calculated surface energies exceed their liquids' measured surface tensions), and were 0.76 J/m² too high on average, most of all on nitrides, SiC and diamond, and their differences were worse than predicting none (1.04 against 0.54 J/m²). The dipole is unchecked. Where two metals' barriers were calculated to differ by 0.65 eV or more, the measured difference was typically a third of that, so a ranking of metals is the calculation's, and may not hold in real contacts. The 25 electron barriers that were calculated at 0.6 eV or less, with 1.5 eV or more for holes, were 0.5 eV too low on average. About a fifth of the library was added after this comparison: most of its magnets, ordered alloys and semimetals, every crystal of over 24 atoms, and those with Pr, Nd or a noble gas. Eleven electron barriers with those metals, seven of them Cr's, were then 0.77 eV off, or 0.43 without Cr on BN, which was 2.2 eV too low. Three more were stopped unfinished.", "properties": {"electron barrier": {"bar": "missed, with an error in a change of substrate of 0.63 eV, against a bar of 0.40 and 1.31 for predicting no change", "least_change_taken_as_resolved": "0.65 eV"}, "hole barrier": {"bar": "missed, with an error in a change of substrate of 0.80 eV, against a bar of 0.40 and 1.71 for predicting no change", "least_change_taken_as_resolved": "0.8 eV"}}, "failed": {"a barrier's change between two metals on one substrate": "an error of 0.44 eV, against a bar of 0.40 and 0.38 for predicting no change", "work of separation": "an error in a change of 1.04 J/m², against a bar of 0.45 and 0.54 for predicting no change"}}, "known_limit": "Against measurements of liquid metals on crystals with a gap, this method's works of separation did worse than predicting no change. They are those of ideal, clean faces, and can be many times the measured ones, above all on diamond, SiC and nitrides.", "warnings": ["Nothing tests how far the two crystals would react in time, or whether this interface could be grown. Other faces, endings or oxygen contents can give very different values."], "caution": "Some of these results are doubtful; see the notes after them.", "substrate": {"formula": "SrTiO3", "space_group": "Pm-3m", "lattice_lengths_A": [3.902, 3.902, 3.902], "face": "(110)", "cells_in_the_ending": 1, "outer_planes_before_relaxing": "O, SrTiO at 1.4 Å, O₂ at 2.8 Å (the cut goes through a plane of O₂, and leaves it partly filled, with O)", "on_the_relaxed_bare_face": "each element's outermost atom lies at a depth of 0.0 Å for O, 1.0 Å for Ti and 1.0 Å for Sr", "hse06_gap_eV": 3.34, "r2scan_rvv10_gap_without_spin_orbit_coupling_eV": 2.27, "spin_orbit_coupling_included": true, "bare_ionisation_energy_eV": 7.16, "bare_electron_affinity_eV": 3.83}, "film": {"formula": "Ni2In3", "space_group": "P-3m1", "lattice_lengths_A": [4.377, 4.377, 5.264], "face": "(01-11)", "cells_in_the_ending": 1, "outer_planes_before_relaxing": "In, Ni at 0.4 Å, In at 1.0 Å, Ni at 1.6 Å", "on_the_relaxed_bare_face": "each element's outermost atom lies at a depth of 0.0 Å for In and 0.4 Å for Ni", "note": "The lattice lengths are the unstrained crystal's, and the bare levels the strained film's.", "bare_work_function_eV": 4.29}, "fit": "3 cells of Ni₂In₃(01-11) on 4 of SrTiO₃(110), with [11-2-3] along [1-11], in 86.1 Å² and 200 atoms; the film is strained by +2.9% and −1.8% in the plane and −0.1% along its normal", "values": {"electron_barrier_eV": 0.15, "hole_barrier_eV": 3.18, "work_of_separation_J_per_m2": 0.77, "shortest_distance_across_A": 1.94, "interface_dipole_eV": 0.31}, "standard_errors": {"electron_barrier_eV": 0.2, "hole_barrier_eV": 0.2, "interface_dipole_eV": 0.2}, "definitions": {"electron_barrier_eV": "The substrate's conduction edge less the Fermi level.", "hole_barrier_eV": "The Fermi level less the substrate's valence edge.", "work_of_separation_J_per_m2": "The energy to part the interface into two relaxed slabs, with the film still strained.", "shortest_distance_across_A": "The shortest distance between an atom of the substrate and one of the film.", "interface_dipole_eV": "How far joining raises the film's levels against the substrate's, from where a common vacuum level puts them.", "standard_errors": "Rough allowances for tied endings, a field in a slab, charge in r²SCAN's bands or a semimetal's gap on the k-mesh. They aren't statistical, and leave out the method's own error."}, "search": ["the learned potential PET-MAD, with D3's dispersion, relaxed 32 placings, and has a work of separation of 0.80 J/m² for this one", "SrTiO₃ ends, before relaxing and in one cell of its face, in O, SrTiO at 1.4 Å, O₂ at 2.8 Å (the cut goes through a plane of O₂, and leaves it partly filled, with O)", "Ni₂In₃ ends, before relaxing and in one cell of its face, in In, Ni at 0.4 Å, In at 1.0 Å, Ni at 1.6 Å"], "other_endings": [], "bonding": "shortest distance across 1.94 Å (Ni–O, the film's atom first); contacts within 1.17 times their covalent radii and 0.7 Å of both atoms' shortest: Ni–O 1.2 per nm² at 1.94 Å, In–O 4.6 per nm² at 2.13–2.41 Å, Ni–Sr 1.2 per nm² at 3.40 Å", "structure": {"cell_A": [[3.902, 5.518, 0.0], [-11.706, 5.518, 0.0], [0.0, 0.0, 44.8]], "symbols": "O Sr Ti O O O Sr Ti O O O Sr Ti O O O Sr Ti O O O Sr Ti O O O Sr Ti O O O Sr Ti O O O Sr Ti O O O Sr Ti O O O Sr Ti O O O Sr Ti O O O Sr Ti O O O Sr Ti O O O Sr Ti O O O Sr Ti O O O Sr Ti O O O Sr Ti O O O Sr Ti O O O Sr Ti O O O Sr Ti O O O Sr Ti O O O Sr Ti O O O Sr Ti O O O Sr Ti O O O Sr Ti O O O Sr Ti O O O Sr Ti O O O Sr Ti O O In Ni In Ni In In Ni In Ni In In Ni In Ni In In Ni In Ni In In Ni In Ni In In Ni In Ni In In Ni In Ni In In Ni In Ni In In Ni In Ni In In Ni In Ni In In Ni In Ni In In Ni In Ni In", "substrate_atoms": 140, "positions_from_the_learned_potential_A": [[-5.85, 9.96, 6.77], [-7.8, 5.59, 7.85], [-5.85, 8.55, 7.8], [-7.8, 8.12, 7.67], [-5.85, 6.72, 9.09], [-5.85, 9.48, 9.35], [-7.8, 8.31, 10.62], [-5.85, 5.58, 10.57], [-7.8, 5.5, 10.58], [-5.85, 9.66, 11.97], [-5.85, 6.9, 11.97], [-7.8, 5.52, 13.34], [-5.85, 8.28, 13.34], [-7.8, 8.28, 13.34], [-5.85, 6.9, 14.72], [-5.85, 9.66, 14.72], [-7.8, 8.28, 16.1], [-5.85, 5.52, 16.1], [-7.8, 5.52, 16.1], [-5.85, 9.66, 17.48], [-5.85, 6.9, 17.48], [-7.8, 5.52, 18.86], [-5.85, 8.28, 18.86], [-7.8, 8.28, 18.86], [-5.84, 6.92, 20.34], [-5.85, 9.69, 20.19], [-7.84, 8.29, 21.56], [-5.86, 5.52, 21.61], [-7.81, 5.48, 21.65], [-5.84, 9.41, 22.8], [-5.89, 6.63, 23.21], [-7.81, 5.51, 24.34], [-5.83, 8.36, 24.23], [-7.81, 8.11, 24.35], [-5.82, 9.76, 25.42], [-5.85, 4.44, 6.77], [-3.9, 5.59, 7.85], [-5.85, 3.03, 7.8], [-3.9, 8.12, 7.67], [-1.95, 6.72, 9.09], [-5.85, 3.96, 9.35], [-3.9, 8.31, 10.62], [-1.95, 5.58, 10.57], [-3.9, 5.5, 10.58], [-5.85, 4.14, 11.97], [-1.95, 6.9, 11.97], [-3.9, 5.52, 13.34], [-5.85, 2.76, 13.34], [-3.9, 8.28, 13.34], [-1.95, 6.9, 14.72], [-5.85, 4.14, 14.72], [-3.9, 8.28, 16.1], [-1.95, 5.52, 16.1], [-3.9, 5.52, 16.1], [-5.85, 4.14, 17.48], [-1.95, 6.9, 17.48], [-3.9, 5.52, 18.86], [-5.85, 2.76, 18.86], [-3.9, 8.28, 18.86], [-1.96, 6.93, 20.35], [-5.86, 4.17, 20.23], [-3.89, 8.28, 21.54], [-1.94, 5.54, 21.65], [-3.9, 5.45, 21.69], [-5.87, 3.91, 22.91], [-1.95, 6.61, 23.23], [-4.0, 5.43, 24.33], [-5.91, 2.8, 24.36], [-3.95, 8.03, 24.36], [-5.93, 4.11, 25.59], [1.95, 4.44, 6.77], [0.0, 0.07, 7.85], [1.95, 3.03, 7.8], [0.0, 2.6, 7.67], [-9.75, 6.72, 9.09], [1.95, 3.96, 9.35], [0.0, 2.79, 10.62], [-9.75, 5.58, 10.57], [-7.8, 11.02, 10.58], [1.95, 4.14, 11.97], [-9.76, 6.9, 11.97], [0.0, 0.0, 13.34], [1.95, 2.76, 13.34], [0.0, 2.76, 13.34], [-9.76, 6.9, 14.72], [1.95, 4.14, 14.72], [0.0, 2.76, 16.1], [-9.76, 5.52, 16.1], [0.0, 0.0, 16.1], [1.95, 4.14, 17.48], [-9.76, 6.9, 17.48], [0.0, 0.0, 18.86], [1.95, 2.76, 18.86], [0.0, 2.76, 18.86], [-9.77, 6.92, 20.32], [1.94, 4.15, 20.23], [0.0, 2.77, 21.53], [-9.77, 5.55, 21.61], [-7.8, 10.95, 21.66], [1.84, 3.91, 22.89], [-9.79, 6.68, 23.18], [-11.65, 5.54, 24.41], [2.02, 2.91, 24.39], [0.0, 2.54, 24.81], [2.08, 4.35, 25.47], [-1.95, 4.44, 6.77], [0.0, 5.59, 7.85], [-1.95, 3.03, 7.8], [-3.9, 2.6, 7.67], [-1.95, 1.2, 9.09], [-1.95, 3.96, 9.35], [-3.9, 2.79, 10.62], [1.95, 5.58, 10.57], [0.0, 5.5, 10.58], [-1.95, 4.14, 11.97], [-1.95, 1.38, 11.97], [0.0, 5.52, 13.34], [-1.95, 2.76, 13.34], [-3.9, 2.76, 13.34], [-1.95, 1.38, 14.72], [-1.95, 4.14, 14.72], [-3.9, 2.76, 16.1], [1.95, 5.52, 16.1], [0.0, 5.52, 16.1], [-1.95, 4.14, 17.48], [-1.95, 1.38, 17.48], [0.0, 5.52, 18.86], [-1.95, 2.76, 18.86], [-3.9, 2.76, 18.86], [-1.93, 1.41, 20.34], [-1.94, 4.17, 20.22], [-3.89, 2.76, 21.59], [1.95, 5.56, 21.65], [0.01, 5.53, 21.65], [-1.84, 3.89, 22.87], [-1.87, 1.16, 23.2], [0.05, 5.52, 24.41], [-1.98, 2.93, 24.39], [-3.86, 2.59, 24.39], [-2.03, 4.38, 25.46], [-1.62, 3.89, 38.03], [-1.54, 1.18, 37.57], [-3.97, 2.22, 37.39], [0.27, 5.22, 36.65], [0.27, 2.46, 36.25], [1.92, 6.39, 35.04], [1.94, 3.64, 34.7], [-0.45, 4.71, 34.16], [-0.21, 2.12, 33.56], [-2.82, 3.04, 33.22], [1.48, 3.31, 32.05], [-1.13, 4.24, 31.69], [-0.89, 1.64, 31.1], [-3.28, 2.71, 30.54], [0.66, 5.52, 30.29], [-1.55, 3.89, 29.06], [-1.61, 1.13, 28.58], [2.62, 4.11, 27.78], [0.26, 5.25, 27.79], [0.21, 2.47, 27.2], [-4.22, 7.56, 38.03], [-4.15, 4.86, 37.57], [-6.57, 5.9, 37.39], [-6.24, 3.38, 36.65], [-2.34, 6.14, 36.25], [-4.58, 4.55, 35.04], [-0.66, 7.32, 34.7], [-3.05, 8.39, 34.16], [-2.81, 5.8, 33.56], [-5.42, 6.72, 33.22], [-1.16, 7.05, 32.02], [-3.73, 7.9, 31.64], [-3.52, 5.3, 31.09], [-5.85, 6.39, 30.51], [-5.89, 3.61, 30.04], [-4.15, 7.54, 28.89], [-4.18, 4.86, 28.6], [-3.84, 2.33, 27.84], [-6.25, 3.41, 27.36], [-2.22, 5.99, 27.2], [-10.72, 5.73, 38.03], [-6.75, 8.54, 37.57], [2.53, 4.06, 37.39], [-8.84, 7.06, 36.65], [-8.84, 4.3, 36.25], [-7.18, 8.23, 35.04], [-7.17, 5.48, 34.7], [-9.55, 6.55, 34.16], [-5.41, 9.48, 33.56], [-8.02, 10.4, 33.22], [-7.58, 5.12, 32.02], [-10.24, 6.06, 31.68], [-6.08, 8.99, 31.08], [-8.49, 10.06, 30.57], [-8.48, 7.3, 30.23], [-10.77, 5.78, 29.01], [-6.88, 8.49, 28.66], [-6.53, 6.01, 27.92], [-8.94, 7.03, 27.67], [-8.93, 4.32, 27.39]], "relaxed_positions_A": [[-5.85, 9.96, 6.77], [-7.8, 5.59, 7.85], [-5.85, 8.55, 7.8], [-7.8, 8.12, 7.67], [-5.85, 6.72, 9.09], [-5.85, 9.48, 9.35], [-7.8, 8.31, 10.62], [-5.85, 5.58, 10.57], [-7.8, 5.5, 10.58], [-5.85, 9.66, 11.97], [-5.85, 6.9, 11.97], [-7.8, 5.52, 13.34], [-5.85, 8.28, 13.34], [-7.8, 8.28, 13.34], [-5.85, 6.9, 14.72], [-5.85, 9.66, 14.72], [-7.8, 8.28, 16.1], [-5.85, 5.52, 16.1], [-7.8, 5.52, 16.1], [-5.85, 9.66, 17.48], [-5.85, 6.9, 17.48], [-7.8, 5.52, 18.86], [-5.85, 8.28, 18.86], [-7.8, 8.28, 18.86], [-5.84, 6.92, 20.34], [-5.85, 9.69, 20.18], [-7.84, 8.28, 21.56], [-5.86, 5.52, 21.62], [-7.81, 5.48, 21.64], [-5.83, 9.41, 22.8], [-5.88, 6.63, 23.19], [-7.81, 5.5, 24.31], [-5.85, 8.37, 24.25], [-7.8, 8.11, 24.33], [-5.8, 9.78, 25.41], [-5.85, 4.44, 6.77], [-3.9, 5.59, 7.85], [-5.85, 3.03, 7.8], [-3.9, 8.12, 7.67], [-1.95, 6.72, 9.09], [-5.85, 3.96, 9.35], [-3.9, 8.31, 10.62], [-1.95, 5.58, 10.57], [-3.9, 5.5, 10.58], [-5.85, 4.14, 11.97], [-1.95, 6.9, 11.97], [-3.9, 5.52, 13.34], [-5.85, 2.76, 13.34], [-3.9, 8.28, 13.34], [-1.95, 6.9, 14.72], [-5.85, 4.14, 14.72], [-3.9, 8.28, 16.1], [-1.95, 5.52, 16.1], [-3.9, 5.52, 16.1], [-5.85, 4.14, 17.48], [-1.95, 6.9, 17.48], [-3.9, 5.52, 18.86], [-5.85, 2.76, 18.86], [-3.9, 8.28, 18.86], [-1.96, 6.93, 20.34], [-5.86, 4.16, 20.21], [-3.89, 8.27, 21.55], [-1.94, 5.53, 21.65], [-3.9, 5.44, 21.68], [-5.88, 3.9, 22.9], [-1.95, 6.61, 23.22], [-4.0, 5.43, 24.35], [-5.91, 2.8, 24.37], [-3.95, 8.02, 24.36], [-5.96, 4.17, 25.55], [1.95, 4.44, 6.77], [0.0, 0.07, 7.85], [1.95, 3.03, 7.8], [0.0, 2.6, 7.67], [-9.75, 6.72, 9.09], [1.95, 3.96, 9.35], [0.0, 2.79, 10.62], [-9.75, 5.58, 10.57], [-7.8, 11.02, 10.58], [1.95, 4.14, 11.97], [-9.76, 6.9, 11.97], [0.0, 0.0, 13.34], [1.95, 2.76, 13.34], [0.0, 2.76, 13.34], [-9.76, 6.9, 14.72], [1.95, 4.14, 14.72], [0.0, 2.76, 16.1], [-9.76, 5.52, 16.1], [0.0, 0.0, 16.1], [1.95, 4.14, 17.48], [-9.76, 6.9, 17.48], [0.0, 0.0, 18.86], [1.95, 2.76, 18.86], [0.0, 2.76, 18.86], [-9.77, 6.92, 20.31], [1.94, 4.16, 20.22], [0.0, 2.75, 21.54], [-9.77, 5.54, 21.61], [-7.81, 10.95, 21.65], [1.84, 3.9, 22.88], [-9.79, 6.68, 23.17], [-11.65, 5.54, 24.4], [2.02, 2.91, 24.39], [0.02, 2.55, 24.79], [2.1, 4.36, 25.45], [-1.95, 4.44, 6.77], [0.0, 5.59, 7.85], [-1.95, 3.03, 7.8], [-3.9, 2.6, 7.67], [-1.95, 1.2, 9.09], [-1.95, 3.96, 9.35], [-3.9, 2.79, 10.62], [1.95, 5.58, 10.57], [0.0, 5.5, 10.58], [-1.95, 4.14, 11.97], [-1.95, 1.38, 11.97], [0.0, 5.52, 13.34], [-1.95, 2.76, 13.34], [-3.9, 2.76, 13.34], [-1.95, 1.38, 14.72], [-1.95, 4.14, 14.72], [-3.9, 2.76, 16.1], [1.95, 5.52, 16.1], [0.0, 5.52, 16.1], [-1.95, 4.14, 17.48], [-1.95, 1.38, 17.48], [0.0, 5.52, 18.86], [-1.95, 2.76, 18.86], [-3.9, 2.76, 18.86], [-1.94, 1.41, 20.33], [-1.94, 4.17, 20.21], [-3.89, 2.75, 21.6], [1.95, 5.55, 21.65], [0.01, 5.53, 21.65], [-1.85, 3.88, 22.86], [-1.88, 1.16, 23.2], [0.05, 5.52, 24.4], [-1.97, 2.92, 24.39], [-3.87, 2.6, 24.4], [-2.01, 4.37, 25.45], [-1.63, 3.87, 38.01], [-1.56, 1.16, 37.55], [-3.99, 2.2, 37.37], [0.25, 5.2, 36.63], [0.25, 2.44, 36.23], [1.9, 6.37, 35.02], [1.92, 3.62, 34.67], [-0.47, 4.69, 34.14], [-0.23, 2.1, 33.53], [-2.84, 3.02, 33.19], [1.47, 3.3, 32.03], [-1.14, 4.23, 31.67], [-0.9, 1.65, 31.05], [-3.27, 2.72, 30.51], [0.67, 5.52, 30.27], [-1.56, 3.93, 29.03], [-1.61, 1.15, 28.55], [2.62, 4.12, 27.76], [0.28, 5.28, 27.79], [0.23, 2.51, 27.19], [-4.24, 7.54, 38.01], [-4.17, 4.84, 37.55], [-6.59, 5.88, 37.37], [-6.26, 3.36, 36.63], [-2.36, 6.12, 36.23], [-4.6, 4.53, 35.02], [-0.68, 7.3, 34.67], [-3.07, 8.37, 34.14], [-2.83, 5.78, 33.53], [-5.44, 6.7, 33.19], [-1.17, 7.04, 32.0], [-3.74, 7.9, 31.62], [-3.53, 5.29, 31.07], [-5.85, 6.4, 30.48], [-5.88, 3.62, 30.01], [-4.14, 7.55, 28.87], [-4.16, 4.88, 28.58], [-3.82, 2.37, 27.78], [-6.24, 3.41, 27.31], [-2.21, 6.03, 27.17], [-10.74, 5.71, 38.01], [-6.77, 8.52, 37.55], [2.51, 4.04, 37.37], [-8.86, 7.04, 36.63], [-8.86, 4.28, 36.23], [-7.2, 8.21, 35.02], [-7.19, 5.46, 34.67], [-9.57, 6.53, 34.14], [-5.43, 9.46, 33.53], [-8.04, 10.38, 33.19], [-7.6, 5.11, 31.99], [-10.26, 6.06, 31.65], [-6.09, 8.99, 31.05], [-8.48, 10.06, 30.52], [-8.47, 7.29, 30.22], [-10.77, 5.78, 28.97], [-6.87, 8.49, 28.64], [-6.51, 6.02, 27.88], [-8.91, 7.05, 27.65], [-8.91, 4.32, 27.39]], "largest_force_eV_per_A": 0.015}, "notes_on_the_results": {"warnings": ["SrTiO₃'s bare levels, and so the dipole, are those of its partly filled plane, and may be far from a real surface's. So may the line-up, where the crystals hardly bond.", "The Fermi level has reached r²SCAN's own conduction band, whose carriers hold it back, so the barriers are less sure. The edges are read just behind the relaxed atoms."]}, "run_times": ["structure search with the learned potential PET-MAD and D3 (200 atoms): 461 s on 16 vCPUs (AMD EPYC).", "r²SCAN+rVV10 potentials and edges of a bulk crystal in our DFT code (5 atoms): 4 s on 16 vCPUs (AMD EPYC).", "HSE06 band edges of a bulk crystal in our DFT code (5 atoms): 5 s on 16 vCPUs (Intel Xeon).", "r²SCAN+rVV10 relaxation of a slab in our DFT code, 3 runs (60 to 200 atoms): 67 to 1,025 s each on 16 vCPUs (AMD EPYC).", "r²SCAN+rVV10 single point of a slab in our DFT code (200 atoms): 445 s on 60 vCPUs (AMD EPYC).", "r²SCAN+rVV10 single point of a slab in our DFT code, 2 runs (60 to 140 atoms): 148 to 327 s each on 16 vCPUs (AMD EPYC)."]}